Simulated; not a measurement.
{"series": "The (100) films of Ir (fcc), with O on the upper face", "what_changes": "the thickness", "about": "These values are gathered from the members' own records, and the series may have further members that aren't given here. A pair of members is compared in the methods that have both. The methods disagree on it if two put it in opposite orders, each by more than any stated margin, and it's otherwise too close to tell if one is within that margin. Signs are counted likewise. A percentage is null where the mean size is within the margin. Agreement between methods doesn't show that they're right.", "quantities": [{"quantity": "the ballistic conductance per area along [011], in 1/(fΩ m²)", "methods_and_checks": ["Plane-wave DFT in VASP, for perfect, free-standing cuts through the crystal, relaxed in r²SCAN, and scaled to each other method's lattice. The cover has one atom in every 2 repeats of the bare film, or 6.7 per nm². It's perfectly ordered, so it changes the bands but scatters nothing. Its atoms lie 3.9 Å apart, in rows that are 3.9 Å apart and run at 45° to [011] and 0° to [001]. PBEsol+SOC has spin–orbit coupling. Sizes are nominal. The ballistic conductance counts the open channels at 300 K, and isn't a resistivity. It hasn't been checked against measurements."], "members": [{"member": "0.77 nm, of Ir8O", "r²SCAN": 1.29, "PBEsol": 1.31, "RPBE": 1.26, "PBEsol+SOC": 1.2}, {"member": "1.16 nm, of Ir12O", "r²SCAN": 1.26, "PBEsol": 1.27, "RPBE": 1.23, "PBEsol+SOC": 1.07}], "agreement": {"margin": 0.06, "all methods": {"on_each_member's_sign": {"agree": 2, "disagree": 0}, "on_each_pair's_order": {"agree": 0, "disagree": 0, "too_close_to_tell": 1}}, "PBEsol against r²SCAN": {"on_each_member's_sign": {"agree": 2, "disagree": 0}, "on_each_pair's_order": {"agree": 0, "disagree": 0, "too_close_to_tell": 1}, "mean_difference": 0.015, "mean_absolute_difference_as_percent_of_the_mean_size": 1.2, "mean_absolute_difference_in_changes_between_members_as_percent_of_their_mean_size": null}, "RPBE against r²SCAN": {"on_each_member's_sign": {"agree": 2, "disagree": 0}, "on_each_pair's_order": {"agree": 0, "disagree": 0, "too_close_to_tell": 1}, "mean_difference": -0.03, "mean_absolute_difference_as_percent_of_the_mean_size": 2.4, "mean_absolute_difference_in_changes_between_members_as_percent_of_their_mean_size": null}, "PBEsol+SOC against r²SCAN": {"on_each_member's_sign": {"agree": 2, "disagree": 0}, "on_each_pair's_order": {"agree": 0, "disagree": 0, "too_close_to_tell": 1}, "mean_difference": -0.14, "mean_absolute_difference_as_percent_of_the_mean_size": 11.0, "mean_absolute_difference_in_changes_between_members_as_percent_of_their_mean_size": null}}}, {"quantity": "the ballistic conductance per area along [001], in 1/(fΩ m²)", "methods_and_checks": ["Plane-wave DFT in VASP, for perfect, free-standing cuts through the crystal, relaxed in r²SCAN, and scaled to each other method's lattice. The cover has one atom in every 2 repeats of the bare film, or 6.7 per nm². It's perfectly ordered, so it changes the bands but scatters nothing. Its atoms lie 3.9 Å apart, in rows that are 3.9 Å apart and run at 45° to [011] and 0° to [001]. PBEsol+SOC has spin–orbit coupling. Sizes are nominal. The ballistic conductance counts the open channels at 300 K, and isn't a resistivity. It hasn't been checked against measurements."], "members": [{"member": "0.77 nm, of Ir8O", "r²SCAN": 1.47, "PBEsol": 1.52, "RPBE": 1.46, "PBEsol+SOC": 1.22}, {"member": "1.16 nm, of Ir12O", "r²SCAN": 1.32, "PBEsol": 1.35, "RPBE": 1.31, "PBEsol+SOC": 1.16}], "agreement": {"margin": 0.06, "all methods": {"on_each_member's_sign": {"agree": 2, "disagree": 0}, "on_each_pair's_order": {"agree": 0, "disagree": 0, "too_close_to_tell": 1}}, "PBEsol against r²SCAN": {"on_each_member's_sign": {"agree": 2, "disagree": 0}, "on_each_pair's_order": {"agree": 1, "disagree": 0}, "mean_difference": 0.04, "mean_absolute_difference_as_percent_of_the_mean_size": 2.9, "mean_absolute_difference_in_changes_between_members_as_percent_of_their_mean_size": 13.3}, "RPBE against r²SCAN": {"on_each_member's_sign": {"agree": 2, "disagree": 0}, "on_each_pair's_order": {"agree": 1, "disagree": 0}, "mean_difference": -0.01, "mean_absolute_difference_as_percent_of_the_mean_size": 0.7, "mean_absolute_difference_in_changes_between_members_as_percent_of_their_mean_size": 0.0}, "PBEsol+SOC against r²SCAN": {"on_each_member's_sign": {"agree": 2, "disagree": 0}, "on_each_pair's_order": {"agree": 0, "disagree": 0, "too_close_to_tell": 1}, "mean_difference": -0.205, "mean_absolute_difference_as_percent_of_the_mean_size": 14.7, "mean_absolute_difference_in_changes_between_members_as_percent_of_their_mean_size": 60.0}}}, {"quantity": "the adsorption energy over half a molecule, in eV", "methods_and_checks": ["Plane-wave DFT in VASP, for perfect, free-standing cuts through the crystal, relaxed in r²SCAN, and scaled to each other method's lattice. The cover has one atom in every 2 repeats of the bare film, or 6.7 per nm². It's perfectly ordered, so it changes the bands but scatters nothing. Its atoms lie 3.9 Å apart, in rows that are 3.9 Å apart and run at 45° to [011] and 0° to [001]. PBEsol+SOC has spin–orbit coupling. Sizes are nominal. The ballistic conductance counts the open channels at 300 K, and isn't a resistivity. It hasn't been checked against measurements."], "members": [{"member": "0.77 nm, of Ir8O", "r²SCAN": -2.08, "PBEsol": -2.17, "RPBE": -1.74}, {"member": "1.16 nm, of Ir12O", "r²SCAN": -1.95, "PBEsol": -2.04, "RPBE": -1.62}], "agreement": {"margin": 0.03, "all methods": {"on_each_member's_sign": {"agree": 2, "disagree": 0}, "on_each_pair's_order": {"agree": 1, "disagree": 0}}, "PBEsol against r²SCAN": {"on_each_member's_sign": {"agree": 2, "disagree": 0}, "on_each_pair's_order": {"agree": 1, "disagree": 0}, "mean_difference": -0.09, "mean_absolute_difference_as_percent_of_the_mean_size": 4.5, "mean_absolute_difference_in_changes_between_members_as_percent_of_their_mean_size": 0.0}, "RPBE against r²SCAN": {"on_each_member's_sign": {"agree": 2, "disagree": 0}, "on_each_pair's_order": {"agree": 1, "disagree": 0}, "mean_difference": 0.335, "mean_absolute_difference_as_percent_of_the_mean_size": 16.6, "mean_absolute_difference_in_changes_between_members_as_percent_of_their_mean_size": 7.7}}}]}